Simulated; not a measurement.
{"material": "Pmc2₁ ScAlN₂(100) [wurtzite (11-20)] on R-3 CrCl₃(0001)", "family": "junctions of semiconductors and insulators", "design": {"substrate": "CrCl3", "film": "ScAlN2", "fit": 1}, "method": "One abrupt interface between two stoichiometric slabs in vacuum, at 0 K, with the film strained to the substrate. Indices are on the axes of each space group's standard setting. Each crystal was relaxed beforehand in r²SCAN+rVV10 in VASP. The learned potential PET-MAD ranked its faces and endings, and with D3 chose the arrangement, and but for magnetic metals and some other magnets set the film's thinning and inner displacements and each slab's far face, which DFT holds as they are. r²SCAN+rVV10 in our DFT code (PAW, 480 eV, dipole correction) relaxed up to 6 Å on each side of the interface, and the same atoms of each slab alone, for up to three pairs of endings. The values are those of the pair with the highest work of separation less the cost of its two cuts, which is the potential's less what the bare slabs gain in DFT. Band edges are those of the unstrained bulk crystals in HSE06, plus any spin–orbit shift from r²SCAN in VASP, lined up by the atoms' potentials in each slab's middle, and followed to the interface along any field there.", "check_against_measurements": {"summary": "The valence offsets were compared with published measurements on 103 pairs, whatever face was measured, and the conduction offsets on 40, many of them derived from measured gaps. They were 0.91 and 0.93 eV off (root mean square). Half of the valence offsets were within 0.38 eV, but 19 missed by over 1 eV, and the worst by 3.9 eV. Sorted afterwards, those with a face that is said to be made neutral by a partly filled plane, or with a warning of a field, did no better than predicting no change, and those with a gap of over 6 eV were about 1.2 eV off. The work and the dipole are unchecked. About a fifth of the library was added after this comparison: most of its magnets, ordered alloys and semimetals, every crystal of over 24 atoms, and those with Pr, Nd or a noble gas.", "properties": {"valence offset": {"bar": "missed, with a mean error in a change of 0.92 eV, against a bar of 0.35 and 1.76 for predicting no change", "least_change_taken_as_resolved": "0.95 eV"}, "conduction offset": {"bar": "missed, with a mean error in a change of 0.70 eV, against a bar of 0.35 and 1.42 for predicting no change", "least_change_taken_as_resolved": "0.95 eV"}}}, "known_limit": "Our DFT code often warns that a k-mesh, which is shifted off Γ, lacks the crystal's symmetry. For 107 bulk crystals with that warning, the HSE06 gaps were within 0.1 eV of VASP's. Its effect on the slabs is untested.", "warnings": ["HSE06 can miss a magnet's gap by over 1 eV. It makes those of iron(III)'s and chromium(III)'s oxides too wide, and those of manganese(II)'s compounds too narrow.", "Under this face, ScAlN₂'s ordered cell has planes with unlike shares of Sc and Al, where a random alloy's are alike. So its bare levels and the values belong to this ordering and ending, and needn't be the alloy's.", "ScAlN₂ is a small ordered cell, which stands for a crystal whose mixed atoms are usually disordered. Its gap and band edges may differ from a random one's by a few tenths of an eV.", "Nothing tests how far the two crystals would react in time, or whether this interface could be grown. Other faces, endings or oxygen contents can give very different values."], "caution": "Some of these results are doubtful; see the notes after them.", "substrate": {"formula": "CrCl3", "space_group": "R-3", "lattice_lengths_A": [5.952, 5.952, 17.203], "face": "(0001)", "cells_in_the_ending": 1, "outer_planes_before_relaxing": "Cl₃, Cr₂ at 1.3 Å, Cl₃ at 2.7 Å", "on_the_relaxed_bare_face": "each element's outermost atom lies at a depth of 0.0 Å for Cl and 1.3 Å for Cr", "hse06_gap_eV": 3.91, "r2scan_rvv10_gap_without_spin_orbit_coupling_eV": 2.43, "spin_orbit_coupling_included": false, "bare_ionisation_energy_eV": 8.34, "bare_electron_affinity_eV": 4.43}, "film": {"formula": "ScAlN2", "space_group": "Pmc2_1", "lattice_lengths_A": [3.322, 5.916, 4.934], "face": "(100)", "cells_in_the_ending": 1, "outer_planes_before_relaxing": "Sc₂N₂, Al₂N₂ at 1.7 Å", "on_the_relaxed_bare_face": "each element's outermost atom lies at a depth of 0.0 Å for Sc, 0.2 Å for N and 1.6 Å for Al", "note": "The lattice lengths are the unstrained crystal's, and the bare levels the strained film's.", "hse06_gap_eV": 4.21, "r2scan_rvv10_gap_without_spin_orbit_coupling_eV": 3.37, "spin_orbit_coupling_included": false, "bare_ionisation_energy_eV": 3.91, "bare_electron_affinity_eV": -0.29}, "fit": "2 cells of ScAlN₂(100) on 2 of CrCl₃(0001), with [010] along [2-1-10], in 61.4 Å² and 160 atoms; the film is strained by +4.5% and +0.6% in the plane and −1.8% along its normal", "values": {"valence_offset_eV": 2.57, "conduction_offset_eV": 2.87, "work_of_separation_J_per_m2": 0.59, "shortest_distance_across_A": 2.7, "interface_dipole_eV": -1.86, "alignment": "staggered (type II), with the lower conduction edge in CrCl₃ and the higher valence edge in ScAlN₂"}, "standard_errors": {}, "definitions": {"valence_offset_eV": "The film's valence edge less the substrate's.", "conduction_offset_eV": "The film's conduction edge less the substrate's.", "work_of_separation_J_per_m2": "The energy to part the interface into two relaxed slabs, with the film still strained.", "shortest_distance_across_A": "The shortest distance between an atom of the substrate and one of the film.", "interface_dipole_eV": "How far joining raises the film's levels against the substrate's, from where a common vacuum level puts them."}, "search": ["the learned potential PET-MAD, with D3's dispersion, relaxed 30 placings of 2 pairs of endings, and has a work of separation of 0.47 J/m² for this one", "CrCl₃ ends, before relaxing and in one cell of its face, in Cl₃, Cr₂ at 1.3 Å, Cl₃ at 2.7 Å", "ScAlN₂ ends, before relaxing and in one cell of its face, in Sc₂N₂, Al₂N₂ at 1.7 Å", "ScAlN₂'s indices are on its ordered cell's axes, and its (100) is the (11-20) face of its parent wurtzite", "the potential has no spin, and was given Al in place of Cr", "in the search, magnetic CrCl₃ kept its bulk's structure throughout"], "other_endings": ["in the same DFT with ScAlN₂ ending in Al₂N₂, Sc₂N₂ at 1.7 Å, which ranks 0.34 J/m² behind: valence offset +1.66 eV, conduction offset +1.96 eV, dipole +0.12 eV and work of separation 0.25 J/m², with a bare ionisation energy of 6.81 eV for ScAlN₂ and N–Cl nearest across (its joined cell's furthest atom, of Al, moved 0.40 Å)"], "bonding": "shortest distance across 2.70 Å (Sc–Cl, the film's atom first); contacts within 1.17 times their covalent radii and 0.7 Å of both atoms' shortest: Sc–Cl 4.9 per nm² at 2.70–2.83 Å", "magnetism": ["bulk CrCl₃ is ferromagnetic, with 3.0 µB on Cr and 3.0 µB for each formula unit, which came lowest from 8 collinear starts in VASP's r²SCAN before it was relaxed, though another nearly ties with it; longer and non-collinear orders weren't tried, and the real crystal's may differ", "in our DFT code's spheres, which differ from VASP's, its magnetic atoms nearest the interface have 2.7 to 3.1 µB on Cr, against 2.7 µB on Cr at the bare face; inside the slab they have 2.7 µB on Cr", "with spins started as in the bulk, the joined cell has 48.1 µB, and its parts 48.0"], "moments_of_the_structures_atoms_bohr_magnetons": [-0.01, -0.01, -0.01, 2.7, 2.7, -0.01, -0.01, -0.01, -0.01, -0.01, -0.01, 2.7, 2.7, -0.01, -0.01, -0.01, -0.01, -0.01, -0.01, 2.7, 2.7, -0.01, -0.01, -0.01, -0.01, 0.0, 0.0, 2.74, 2.78, -0.02, -0.01, -0.01, -0.01, -0.01, -0.01, 2.7, 2.7, -0.01, -0.01, -0.01, -0.01, -0.01, -0.01, 2.7, 2.7, -0.01, -0.01, -0.01, -0.01, -0.01, -0.01, 2.7, 2.7, -0.01, -0.01, -0.01, -0.02, -0.01, -0.01, 2.83, 3.1, 0.0, -0.02, -0.02, 0.0, -0.0, -0.0, -0.0, 0.0, 0.0, -0.0, -0.0, -0.0, 0.0, -0.0, -0.0, -0.0, 0.0, -0.0, -0.0, -0.0, -0.0, -0.0, -0.0, 0.0, 0.0, -0.0, -0.0, -0.0, -0.0, -0.0, -0.0, -0.0, -0.0, -0.0, -0.0, -0.0, -0.0, -0.0, -0.0, 0.0, 0.0, -0.02, -0.02, 0.0, 0.0, -0.02, -0.03, 0.01, 0.01, -0.16, -0.14, -0.0, 0.0, -0.0, -0.0, 0.0, 0.0, -0.0, -0.0, -0.0, -0.0, -0.0, -0.0, -0.0, -0.0, -0.0, -0.0, -0.0, -0.0, -0.0, -0.0, 0.0, 0.0, -0.0, -0.0, -0.0, -0.0, -0.0, -0.0, -0.0, -0.0, -0.0, -0.0, -0.0, -0.0, -0.0, -0.0, 0.0, 0.0, -0.01, -0.01, 0.0, 0.0, -0.02, -0.02, 0.01, 0.01, -0.12, -0.11], "structure": {"cell_A": [[5.952, 0.0, 0.0], [0.0, 10.308, 0.0], [0.0, 0.0, 53.76]], "symbols": "Cl Cl Cl Cr Cr Cl Cl Cl Cl Cl Cl Cr Cr Cl Cl Cl Cl Cl Cl Cr Cr Cl Cl Cl Cl Cl Cl Cr Cr Cl Cl Cl Cl Cl Cl Cr Cr Cl Cl Cl Cl Cl Cl Cr Cr Cl Cl Cl Cl Cl Cl Cr Cr Cl Cl Cl Cl Cl Cl Cr Cr Cl Cl Cl Al Al N N Sc Sc N N Al Al N N Sc Sc N N Al Al N N Sc Sc N N Al Al N N Sc Sc N N Al Al N N Sc Sc N N Al Al N N Sc Sc N N Al Al N N Sc Sc N N Al Al N N Sc Sc N N Al Al N N Sc Sc N N Al Al N N Sc Sc N N Al Al N N Sc Sc N N Al Al N N Sc Sc N N", "substrate_atoms": 64, "positions_from_the_learned_potential_A": [[2.1, 3.44, 6.52], [4.91, 1.62, 6.52], [1.92, 0.1, 6.52], [2.98, 1.72, 7.85], [2.98, 5.15, 7.86], [3.86, 3.43, 9.18], [4.02, 0.1, 9.18], [1.05, 1.62, 9.18], [5.07, 1.72, 12.26], [4.91, 5.06, 12.26], [1.92, 3.53, 12.26], [5.95, 0.0, 13.59], [0.0, 3.44, 13.59], [0.88, 1.71, 14.92], [4.02, 3.53, 14.92], [1.05, 5.06, 14.92], [2.1, 0.0, 17.99], [1.93, 3.34, 17.99], [4.9, 1.81, 17.99], [5.95, 3.44, 19.32], [2.98, 1.72, 19.32], [0.88, 5.15, 20.65], [1.05, 1.82, 20.65], [4.03, 3.34, 20.65], [2.1, 3.44, 23.73], [4.91, 1.62, 23.73], [1.92, 0.1, 23.73], [2.98, 1.72, 25.05], [2.98, 5.15, 25.06], [3.86, 3.43, 26.39], [4.02, 0.1, 26.39], [1.05, 1.62, 26.39], [5.07, 8.59, 6.52], [1.93, 6.77, 6.52], [4.9, 5.25, 6.52], [5.95, 6.87, 7.85], [0.0, 10.31, 7.86], [0.88, 8.59, 9.18], [1.05, 5.25, 9.18], [4.03, 6.78, 9.18], [2.1, 6.88, 12.26], [1.93, 10.21, 12.26], [4.9, 8.69, 12.26], [2.98, 5.15, 13.59], [2.98, 8.59, 13.59], [3.86, 6.87, 14.92], [1.05, 8.69, 14.92], [4.03, 10.21, 14.92], [5.07, 5.16, 17.99], [4.91, 8.49, 17.99], [1.92, 6.97, 17.99], [2.98, 8.59, 19.32], [0.0, 6.87, 19.32], [3.86, 10.31, 20.65], [4.02, 6.97, 20.65], [1.05, 8.49, 20.65], [5.07, 8.59, 23.73], [1.93, 6.77, 23.73], [4.9, 5.25, 23.73], [5.95, 6.87, 25.05], [0.0, 10.31, 25.06], [0.88, 8.59, 26.39], [1.05, 5.25, 26.39], [4.03, 6.78, 26.39], [2.95, 3.47, 46.94], [1.51, 0.9, 46.94], [3.07, 5.23, 47.24], [1.39, 2.65, 47.24], [4.2, 5.89, 45.7], [0.26, 3.31, 45.7], [4.11, 2.89, 45.61], [0.35, 5.46, 45.61], [3.16, 3.38, 43.98], [1.29, 0.81, 43.98], [3.06, 5.29, 44.03], [1.39, 2.71, 44.03], [4.16, 5.9, 42.38], [0.29, 3.33, 42.39], [4.12, 2.9, 42.38], [0.33, 5.5, 42.38], [3.18, 3.38, 40.75], [1.29, 0.82, 40.75], [3.05, 5.28, 40.75], [1.4, 2.72, 40.75], [4.16, 5.9, 39.12], [0.29, 3.33, 39.12], [4.12, 2.9, 39.12], [0.33, 5.5, 39.12], [3.18, 3.38, 37.49], [1.29, 0.82, 37.49], [3.05, 5.28, 37.49], [1.4, 2.72, 37.49], [4.16, 5.9, 35.86], [0.29, 3.33, 35.86], [4.12, 2.9, 35.86], [0.33, 5.5, 35.86], [3.18, 3.38, 34.23], [1.29, 0.82, 34.23], [3.05, 5.28, 34.23], [1.4, 2.72, 34.23], [4.17, 5.86, 32.58], [0.3, 3.32, 32.58], [4.13, 2.91, 32.65], [0.34, 5.49, 32.64], [3.21, 3.33, 30.97], [1.27, 0.76, 31.01], [3.05, 5.24, 30.89], [1.42, 2.67, 30.93], [4.22, 5.95, 29.33], [0.23, 3.24, 29.34], [4.28, 2.67, 29.58], [0.14, 5.3, 29.56], [2.95, 8.63, 46.94], [1.51, 6.05, 46.94], [3.07, 0.08, 47.24], [1.39, 7.81, 47.24], [4.2, 0.73, 45.7], [0.26, 8.47, 45.7], [4.11, 8.04, 45.61], [0.35, 0.31, 45.61], [3.16, 8.54, 43.98], [1.29, 5.97, 43.98], [3.06, 0.13, 44.03], [1.39, 7.87, 44.03], [4.16, 0.74, 42.38], [0.29, 8.48, 42.39], [4.12, 8.06, 42.38], [0.33, 0.35, 42.38], [3.18, 8.54, 40.75], [1.29, 5.97, 40.75], [3.05, 0.12, 40.75], [1.4, 7.87, 40.75], [4.16, 0.74, 39.12], [0.29, 8.48, 39.12], [4.12, 8.06, 39.12], [0.33, 0.35, 39.12], [3.18, 8.54, 37.49], [1.29, 5.97, 37.49], [3.05, 0.12, 37.49], [1.4, 7.87, 37.49], [4.16, 0.74, 35.86], [0.29, 8.48, 35.86], [4.12, 8.06, 35.86], [0.33, 0.35, 35.86], [3.18, 8.54, 34.23], [1.29, 5.97, 34.23], [3.05, 0.12, 34.23], [1.4, 7.87, 34.23], [4.18, 0.75, 32.59], [0.29, 8.44, 32.57], [4.13, 8.02, 32.66], [0.33, 0.31, 32.65], [3.22, 8.49, 31.01], [1.25, 5.9, 30.96], [3.05, 0.08, 30.97], [1.44, 7.81, 30.91], [4.22, 0.64, 29.36], [0.31, 8.51, 29.32], [4.33, 7.99, 29.57], [0.22, 0.21, 29.55]], "relaxed_positions_A": [[2.1, 3.44, 6.52], [4.91, 1.62, 6.52], [1.92, 0.1, 6.52], [2.98, 1.72, 7.85], [2.98, 5.15, 7.86], [3.86, 3.43, 9.18], [4.02, 0.1, 9.18], [1.05, 1.62, 9.18], [5.07, 1.72, 12.26], [4.91, 5.06, 12.26], [1.92, 3.53, 12.26], [5.95, 0.0, 13.59], [0.0, 3.44, 13.59], [0.88, 1.71, 14.92], [4.02, 3.53, 14.92], [1.05, 5.06, 14.92], [2.1, 0.0, 17.99], [1.93, 3.34, 17.99], [4.9, 1.81, 17.99], [5.95, 3.44, 19.32], [2.98, 1.72, 19.32], [0.88, 5.15, 20.65], [1.05, 1.82, 20.65], [4.03, 3.34, 20.65], [2.08, 3.43, 23.75], [4.87, 1.66, 23.81], [1.97, 0.1, 23.83], [2.96, 1.75, 25.12], [2.98, 5.14, 25.06], [3.85, 3.47, 26.46], [3.92, 0.11, 26.59], [1.04, 1.69, 26.54], [5.07, 8.59, 6.52], [1.93, 6.77, 6.52], [4.9, 5.25, 6.52], [5.95, 6.87, 7.85], [0.0, 10.31, 7.86], [0.88, 8.59, 9.18], [1.05, 5.25, 9.18], [4.03, 6.78, 9.18], [2.1, 6.88, 12.26], [1.93, 10.21, 12.26], [4.9, 8.69, 12.26], [2.98, 5.15, 13.59], [2.98, 8.59, 13.59], [3.86, 6.87, 14.92], [1.05, 8.69, 14.92], [4.03, 10.21, 14.92], [5.07, 5.16, 17.99], [4.91, 8.49, 17.99], [1.92, 6.97, 17.99], [2.98, 8.59, 19.32], [0.0, 6.87, 19.32], [3.86, 10.31, 20.65], [4.02, 6.97, 20.65], [1.05, 8.49, 20.65], [5.07, 8.6, 23.88], [1.94, 6.8, 23.78], [4.92, 5.27, 23.76], [5.97, 6.85, 25.13], [0.01, 10.33, 25.19], [0.95, 8.5, 26.61], [1.07, 5.2, 26.44], [3.99, 6.74, 26.52], [2.95, 3.48, 46.86], [1.51, 0.91, 46.86], [3.08, 5.24, 47.16], [1.39, 2.66, 47.16], [4.2, 5.9, 45.62], [0.26, 3.32, 45.62], [4.11, 2.9, 45.53], [0.35, 5.48, 45.53], [3.17, 3.4, 43.9], [1.3, 0.82, 43.9], [3.07, 5.3, 43.95], [1.39, 2.72, 43.95], [4.17, 5.91, 42.31], [0.29, 3.34, 42.31], [4.12, 2.92, 42.31], [0.33, 5.51, 42.31], [3.18, 3.39, 40.68], [1.29, 0.83, 40.68], [3.06, 5.29, 40.68], [1.41, 2.73, 40.68], [4.17, 5.91, 39.04], [0.29, 3.34, 39.05], [4.12, 2.92, 39.04], [0.33, 5.51, 39.05], [3.18, 3.39, 37.41], [1.29, 0.83, 37.41], [3.06, 5.29, 37.41], [1.41, 2.73, 37.41], [4.17, 5.91, 35.78], [0.29, 3.34, 35.79], [4.12, 2.92, 35.78], [0.33, 5.51, 35.78], [3.18, 3.39, 34.15], [1.29, 0.83, 34.15], [3.06, 5.29, 34.15], [1.41, 2.73, 34.15], [4.17, 5.87, 32.49], [0.3, 3.31, 32.49], [4.14, 2.9, 32.57], [0.34, 5.47, 32.57], [3.22, 3.34, 30.92], [1.27, 0.77, 30.95], [3.05, 5.24, 30.81], [1.43, 2.67, 30.83], [4.2, 5.93, 29.22], [0.28, 3.26, 29.22], [4.33, 2.69, 29.54], [0.13, 5.29, 29.53], [2.95, 8.64, 46.86], [1.51, 6.06, 46.86], [3.08, 0.09, 47.16], [1.39, 7.82, 47.16], [4.2, 0.74, 45.62], [0.26, 8.48, 45.62], [4.11, 8.05, 45.53], [0.35, 0.32, 45.53], [3.17, 8.55, 43.9], [1.3, 5.98, 43.9], [3.07, 0.14, 43.95], [1.39, 7.88, 43.95], [4.17, 0.75, 42.31], [0.29, 8.49, 42.31], [4.12, 8.07, 42.31], [0.33, 0.36, 42.31], [3.18, 8.55, 40.68], [1.29, 5.98, 40.68], [3.06, 0.13, 40.68], [1.41, 7.88, 40.68], [4.17, 0.75, 39.04], [0.29, 8.49, 39.05], [4.12, 8.07, 39.04], [0.33, 0.36, 39.05], [3.18, 8.55, 37.41], [1.29, 5.98, 37.41], [3.06, 0.13, 37.41], [1.41, 7.88, 37.41], [4.17, 0.75, 35.78], [0.29, 8.49, 35.79], [4.12, 8.07, 35.78], [0.33, 0.36, 35.78], [3.18, 8.55, 34.15], [1.29, 5.98, 34.15], [3.06, 0.13, 34.15], [1.41, 7.88, 34.15], [4.17, 0.73, 32.5], [0.3, 8.45, 32.49], [4.14, 8.03, 32.58], [0.33, 0.32, 32.58], [3.21, 8.49, 30.95], [1.26, 5.91, 30.92], [3.04, 0.08, 30.87], [1.44, 7.81, 30.84], [4.19, 0.66, 29.25], [0.31, 8.48, 29.24], [4.34, 7.95, 29.55], [0.17, 0.18, 29.54]], "largest_force_eV_per_A": 0.052}, "notes_on_the_results": {"warnings": ["The slab of ScAlN₂ carries a field, by which its levels are put 0.20 eV higher at the interface than in its middle. The values are less sure for that.", "Alone, the slab of ScAlN₂ has states deep in its gap, as a face that isn't fully reconstructed does. Its bare levels, the dipole and the work may therefore be far from a real surface's, and so may the line-up where the crystals hardly bond.", "The joined cell has next to no gap in r²SCAN, so the offsets depend on how the states there are filled.", "Real CrCl₃ is an antiferromagnet, whose ferromagnetic layers alternate in direction."]}, "run_times": ["structure search with the learned potential PET-MAD and D3 (160 atoms): 248 s on 16 vCPUs (AMD EPYC).", "r²SCAN+rVV10 potentials and edges of a bulk crystal in our DFT code, 2 runs (8 atoms): 4 to 11 s each on 16 vCPUs (AMD EPYC).", "HSE06 band edges of a bulk crystal in our DFT code, 2 runs (8 atoms): 5 to 15 s each on 16 vCPUs (AMD EPYC).", "r²SCAN+rVV10 relaxation of a slab in our DFT code, 5 runs (64 to 160 atoms): 31 to 2,713 s each on 16 vCPUs (AMD EPYC, Intel Xeon).", "r²SCAN+rVV10 single point of a slab in our DFT code, 5 runs (64 to 160 atoms): 39 to 374 s each on 16 vCPUs (Intel Xeon)."]}